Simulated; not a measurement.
{"material": "amorphous Si₆₁Al₃₉ oxide", "family": "silicate, aluminate and oxynitride glasses", "design": {"Al": 39, "Mg": 0, "Sr": 0, "La": 0, "Y": 0, "Sc": 0, "Ta": 0, "Ti": 0, "nitrogen": 0}, "nominal_atomic_percent": {"Si": 21.75, "Al": 13.9, "O": 64.35}, "method": "One small cell of this glass, which a learned potential quenched from the melt. r²SCAN in the DFT code relaxed the atoms without spin, in a cell whose volume the potential had set, and HSE06 was run on the result. A gap lies between a cell's highest filled and lowest empty levels at Γ, so tail and defect states count. The formation energy is from the elements' crystals and O₂ and N₂ molecules, with no correction. The quench is many orders of magnitude faster than any real melt's, and the glass has no hydrogen or pores, so a deposited film may be denser or lighter. This composition may crystallise or unmix when it is really melted.", "check_against_measurements": "None of these values has been checked against measurements.", "atoms_in_the_cell": {"Al": 12, "O": 52, "Si": 17}, "shows_crystalline_order": false, "formation_energy_ev_per_atom": -2.992, "r2scan_gap_ev": 4.719, "hse06_gap_ev": 5.836, "relaxation": {"converged": true, "steps": 5, "energy_change_ev": -0.074, "largest_force_left_ev_per_angstrom": 0.017}, "structure_from_the_learned_potential": {"cubic_cell_side_angstrom": 10.415, "positions_angstrom": {"Al": [[7.458, 4.637, 8.954], [4.315, 3.403, 1.8], [0.45, 7.516, 8.369], [7.818, 1.385, 9.05], [4.344, 1.277, 0.052], [6.267, 6.402, 3.931], [2.703, 5.925, 8.555], [7.963, 5.03, 1.484], [7.459, 5.231, 6.062], [0.278, 6.089, 2.674], [5.686, 2.136, 7.676], [5.524, 6.989, 7.728]], "O": [[9.6, 7.058, 7.273], [7.515, 0.997, 0.296], [3.155, 8.376, 2.278], [8.356, 9.263, 6.584], [10.077, 7.701, 2.432], [3.045, 9.62, 6.354], [4.28, 10.043, 0.527], [5.5, 2.768, 6.091], [5.454, 9.422, 2.806], [1.022, 6.061, 9.447], [2.023, 6.07, 2.703], [1.616, 0.715, 4.668], [5.246, 7.563, 0.853], [7.804, 3.308, 1.621], [4.536, 1.716, 8.851], [9.94, 8.227, 4.913], [7.634, 6.902, 5.41], [6.144, 8.596, 7.672], [9.155, 4.678, 9.24], [5.47, 2.202, 1.157], [0.924, 3.847, 6.016], [4.453, 6.314, 9.136], [1.003, 0.388, 7.347], [2.66, 4.345, 7.937], [4.393, 4.939, 1.004], [10.146, 4.974, 3.881], [9.769, 5.399, 1.177], [6.747, 5.638, 7.658], [2.434, 7.617, 4.792], [6.307, 10.073, 5.234], [3.476, 4.329, 5.489], [6.072, 4.957, 4.991], [7.063, 1.071, 2.973], [4.676, 3.294, 3.471], [2.076, 7.339, 7.546], [10.072, 10.304, 3.213], [4.32, 7.136, 6.517], [7.3, 6.031, 2.657], [1.28, 0.974, 10.033], [7.897, 8.978, 3.425], [0.89, 3.576, 0.101], [0.97, 1.846, 2.199], [2.805, 2.012, 6.546], [0.339, 9.044, 9.133], [8.731, 4.122, 5.924], [9.425, 1.003, 8.776], [9.985, 2.348, 4.357], [7.035, 2.973, 8.616], [3.093, 2.374, 0.892], [6.829, 0.708, 7.645], [6.767, 5.477, 10.412], [4.607, 6.705, 3.612]], "Si": [[0.388, 0.22, 8.848], [6.826, 9.731, 6.765], [2.989, 7.982, 6.251], [0.46, 1.214, 3.62], [2.439, 3.61, 6.522], [5.202, 6.079, 0.249], [0.024, 4.888, 10.156], [4.533, 8.874, 1.582], [1.463, 2.171, 0.693], [3.066, 7.122, 3.348], [10.046, 3.857, 5.018], [7.052, 1.889, 1.549], [6.687, 10.037, 3.627], [4.907, 3.757, 4.982], [9.527, 8.802, 3.432], [2.123, 0.568, 6.219], [8.893, 7.833, 6.057]]}}, "structure_relaxed_by_dft": {"cubic_cell_side_angstrom": 10.415, "positions_angstrom": {"Al": [[7.456, 4.617, 8.959], [4.332, 3.398, 1.805], [0.435, 7.542, 8.37], [7.831, 1.366, 9.059], [4.346, 1.269, 0.051], [6.252, 6.391, 3.913], [2.702, 5.934, 8.518], [7.97, 5.02, 1.495], [7.474, 5.222, 6.059], [0.262, 6.106, 2.699], [5.678, 2.12, 7.687], [5.523, 6.979, 7.723]], "O": [[9.595, 7.067, 7.271], [7.513, 0.97, 0.296], [3.155, 8.367, 2.281], [8.359, 9.275, 6.567], [10.08, 7.721, 2.428], [3.063, 9.629, 6.337], [4.28, 10.042, 0.543], [5.521, 2.755, 6.099], [5.479, 9.393, 2.812], [1.022, 6.068, 9.44], [2.009, 6.061, 2.724], [1.584, 0.731, 4.682], [5.248, 7.569, 0.855], [7.814, 3.303, 1.604], [4.519, 1.704, 8.847], [9.96, 8.22, 4.907], [7.637, 6.895, 5.416], [6.14, 8.579, 7.645], [9.155, 4.672, 9.25], [5.482, 2.212, 1.134], [0.944, 3.843, 5.961], [4.456, 6.309, 9.14], [1.024, 0.374, 7.355], [2.648, 4.351, 7.915], [4.395, 4.947, 1.023], [10.08, 5.011, 3.898], [9.775, 5.409, 1.182], [6.743, 5.613, 7.655], [2.426, 7.625, 4.786], [6.285, 10.085, 5.237], [3.497, 4.325, 5.486], [6.086, 4.953, 4.987], [7.068, 1.072, 2.966], [4.7, 3.285, 3.472], [2.058, 7.363, 7.543], [10.061, 10.318, 3.198], [4.292, 7.1, 6.538], [7.283, 6.032, 2.641], [1.305, 0.982, 10.033], [7.909, 8.984, 3.473], [0.89, 3.579, 0.108], [0.972, 1.862, 2.203], [2.821, 2.015, 6.536], [0.311, 9.06, 9.145], [8.739, 4.106, 5.961], [9.448, 1.038, 8.773], [9.955, 2.368, 4.326], [7.023, 2.955, 8.645], [3.1, 2.38, 0.894], [6.815, 0.685, 7.666], [6.767, 5.468, 10.408], [4.592, 6.683, 3.607]], "Si": [[0.399, 0.235, 8.851], [6.827, 9.731, 6.757], [2.989, 7.994, 6.242], [0.445, 1.229, 3.62], [2.442, 3.608, 6.493], [5.207, 6.077, 0.263], [0.025, 4.892, 10.167], [4.533, 8.874, 1.597], [1.474, 2.172, 0.7], [3.055, 7.119, 3.347], [10.032, 3.858, 5.012], [7.059, 1.88, 1.536], [6.697, 10.047, 3.634], [4.924, 3.748, 4.985], [9.537, 8.813, 3.436], [2.127, 0.578, 6.213], [8.895, 7.842, 6.046]]}}, "run_times": ["a learned potential's quench at 7 K/ps in LAMMPS, 4 melts to a run, 4 runs (401 atoms): 2,753 to 4,219 s each on 4 vCPUs (AMD EPYC, Intel Xeon).", "a learned potential's quench of 6 small cells in LAMMPS (84 atoms): 186 s on 4 vCPUs (Intel Xeon).", "r²SCAN relaxation, 6 runs (76 to 84 atoms): 15 to 30 s each on 16 vCPUs (AMD EPYC, Intel Xeon).", "r²SCAN single point, 6 runs (76 to 84 atoms): 5 to 10 s each on 16 vCPUs (AMD EPYC, Intel Xeon).", "HSE06 single point, 6 runs (76 to 84 atoms): 11 to 61 s each on 16 vCPUs (AMD EPYC, Intel Xeon)."]}